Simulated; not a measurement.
{"formula": "KBeCmF6", "space_group": "P2_1/m", "property": "magnetic ground state among collinear orders", "method": {"name": "r²SCAN", "program": "dft", "known_error": "On compounds of Ce, Yb and the actinides in our tests, it told rightly whether a magnet has a net moment or is an antiferromagnet in 29 of 41, and gave moments to 30 of 43 that have no magnetic order."}, "notes": ["The moments are spins alone, and a site's is that within a sphere whose radius is about 0.4 of its atom's shortest bond.", "The values with spin–orbit coupling rest on a further run, with no atom moved and the spins started along c. All the others leave it out.", "Nearly all the compounds of Cm from which the hull is built are copies of like elements' compounds, so a missing competing phase is likelier than usual.", "The gap of a halide in r²SCAN is typically 25 to 35% too narrow, by our tests.", "With spin–orbit coupling a gap in r²SCAN is usually too narrow, so it needn't be nearer the real one than the gap without."], "caution": "Some of these results are doubtful; see the notes after them.", "values": {"magnetic_order": "antiferromagnetic", "kind_of_order_is_decided_in_this_method": true, "net_moment_μB_per_formula_unit": 0.0, "site_moments_μB": {"Cm": [6.45, -6.45]}, "with_spin_orbit": {"sizes_of_spin_moments_μB": {"Cm": 6.27}}, "without_it_on_the_same_k_points": {"sizes_of_spin_moments_μB": {"Cm": 6.45}}, "list_of_orders": [{"order": "spins opposed in all of the Cm–Cm pairs at 3.89 Å, all at 6.03 Å, none at 6.06 Å, none at 6.08 Å and all at 6.31 Å", "energy_meV_per_magnetic_atom": -1.3}, {"order": "the ground state's order (spins opposed in all of the Cm–Cm pairs at 3.89 Å, all at 6.03 Å, none at 6.06 Å, all at 6.08 Å and none at 6.31 Å)", "energy_meV_per_magnetic_atom": -1.3}, {"order": "spins opposed in all of the Cm–Cm pairs at 3.89 Å, none at 6.03 Å, none at 6.06 Å, all at 6.08 Å and all at 6.31 Å", "energy_meV_per_magnetic_atom": -1.2}, {"order": "spins opposed in all of the Cm–Cm pairs at 3.89 Å, none at 6.03 Å, none at 6.06 Å, none at 6.08 Å and none at 6.31 Å", "energy_meV_per_magnetic_atom": -1.2}, {"order": "parallel spins", "energy_meV_per_magnetic_atom": 0}]}, "structure": {"cell": {"a": 6.306, "b": 6.06, "c": 7.122, "beta": 112.41}, "sites": [["K", "2e", 0.0697, 0.25, 0.2093], ["Be", "2e", 0.7609, 0.25, 0.5275], ["Cm", "2e", 0.3838, 0.25, 0.818], ["F", "2e", 0.535, 0.25, 0.5616], ["F", "2e", 0.9707, 0.25, 0.733], ["F", "4f", 0.2253, 0.5458, 0.5983], ["F", "4f", 0.3093, 0.5026, 0.0383]], "relaxed_in": "r²SCAN", "starting_structure": "a guess, made by putting other elements into another crystal's structure, with its cell estimated from like compounds, by learned potentials and a fit to DFT's volumes"}, "ground_state": {"method": "r²SCAN", "program": "dft", "energy_above_hull_meV_per_atom": 1}, "notes_on_the_results": {"notes": ["By their coarse meshes of k-points, the list's energies can be several meV off.", "Spins are opposed in all of the Cm–Cm pairs at 3.89 Å. The spins form alternating (010) layers, 3.0 Å apart.", "This is the lowest state found from 12 collinear starts. The list's distances and energies, per Cm, are from rougher runs with fewer k-points, on the structure relaxed from parallel spins. With the full k-points, and relaxed only where that promised a gain, this state lies 1.3 meV per Cm below parallel spins. Relaxing this order promised next to no gain, so its structure is the one to which the parallel start relaxed. The list leaves out further states, from −0.6 up."]}}